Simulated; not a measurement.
{"series": "incorporation of an adatom, as the crystal changes (dopant: P; its sublattice: anion sites; face: (110); cover: none)", "what_changes": "the crystal", "about": "These values are gathered from the members' own records, and the series may have further members that aren't given here. A pair of members is compared in the methods that have both. The methods disagree on it if two put it in opposite orders, each by more than any stated margin, and it's otherwise too close to tell if one is within that margin. Signs are counted likewise. A percentage is null where the mean size is within the margin. Agreement between methods doesn't show that they're right.", "quantities": [{"quantity": "the incorporation energy, in eV", "methods_and_checks": ["Plane-wave PAW DFT on slabs in the DFT code, with no zero-point terms. A learned potential proposed the structures, r²SCAN+rVV10 converged them, and any other method is a single point on those. This sort of energy hasn't been checked against measurements. RPBE has no dispersion term, so can put a state that dispersion binds, as it does a large adsorbed molecule, far too high. The methods' agreement is therefore also counted without it."], "members": [{"member": "AlAs", "r²SCAN+rVV10": -0.24, "HSE06-D3(BJ)": -0.25, "rev-vdW-DF2": -0.23, "RPBE": -0.26}, {"member": "GaAs", "r²SCAN+rVV10": -0.15, "HSE06-D3(BJ)": -0.13, "rev-vdW-DF2": -0.15, "RPBE": -0.16}, {"member": "GaSb", "note": "Its own record lists a doubt.", "r²SCAN+rVV10": -0.41, "HSE06-D3(BJ)": -0.42, "rev-vdW-DF2": -0.27, "RPBE": -0.27}, {"member": "InAs", "r²SCAN+rVV10": -0.03, "HSE06-D3(BJ)": -0.04, "rev-vdW-DF2": -0.02, "RPBE": -0.04}], "agreement": {"margin": 0.03, "all methods but RPBE": {"on_each_member's_sign": {"agree": 3, "disagree": 0, "too_close_to_tell": 1}, "on_each_pair's_order": {"agree": 6, "disagree": 0}}, "all methods": {"on_each_member's_sign": {"agree": 3, "disagree": 0, "too_close_to_tell": 1}, "on_each_pair's_order": {"agree": 5, "disagree": 0, "too_close_to_tell": 1}}, "HSE06-D3(BJ) against r²SCAN+rVV10": {"on_each_member's_sign": {"agree": 3, "disagree": 0, "too_close_to_tell": 1}, "on_each_pair's_order": {"agree": 6, "disagree": 0}, "mean_difference": -0.0025, "mean_absolute_difference_as_percent_of_the_mean_size": 6.0, "mean_absolute_difference_in_changes_between_members_as_percent_of_their_mean_size": 7.3}, "rev-vdW-DF2 against r²SCAN+rVV10": {"on_each_member's_sign": {"agree": 3, "disagree": 0, "too_close_to_tell": 1}, "on_each_pair's_order": {"agree": 6, "disagree": 0}, "mean_difference": 0.04, "mean_absolute_difference_as_percent_of_the_mean_size": 19.3, "mean_absolute_difference_in_changes_between_members_as_percent_of_their_mean_size": 34.1}, "RPBE against r²SCAN+rVV10": {"on_each_member's_sign": {"agree": 3, "disagree": 0, "too_close_to_tell": 1}, "on_each_pair's_order": {"agree": 5, "disagree": 0, "too_close_to_tell": 1}, "mean_difference": 0.025, "mean_absolute_difference_as_percent_of_the_mean_size": 21.7, "mean_absolute_difference_in_changes_between_members_as_percent_of_their_mean_size": 39.0}}}]}